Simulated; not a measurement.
{"series": "Adsorption of the compounds SiX4 on amorphous HfO₂ with 6.7 F per nm², beyond DFT", "what_changes": "the ligands", "about": "These values are gathered from the members' own records, and the series may have further members that aren't given here. A pair of members is compared in the methods that have both. The methods disagree on it if two put it in opposite orders, each by more than any stated margin, and it's otherwise too close to tell if one is within that margin. Signs are counted likewise. A percentage is null where the mean size is within the margin. Agreement between methods doesn't show that they're right.", "quantities": [{"quantity": "adsorption energy, in eV", "methods_and_checks": ["Plane-wave PAW DFT, with one adsorbate in a periodic slab's cell. A learned potential proposed the poses, r²SCAN+rVV10 relaxed the best, and the other functionals took its lowest structure, which they relaxed again on metals and left as it was elsewhere, so another form may be lower in them. Each value is for the lowest structure found in which the adsorbate stays whole, counted from the clean slab and the free adsorbate, and is negative for binding. A member that reacted in every start, or in effect in its lowest structure, is missing. Reactions weren't searched for and no barrier was calculated, so a member with no remark on a lower product may be only metastable too. Members can also differ in their cell, as each one's coverage shows, and unlike surfaces in their slab's thickness and in how fully they're ended. The methods beyond DFT are single points on r²SCAN+rVV10's structures. The RPA takes the whole slab and PBEsol's orbitals, and rSE adds renormalised single excitations. A CCSD(T)-corrected value is RPA+rSE's on the slab, or failing that r²SCAN+rVV10's, plus CCSD(T)'s difference from it on a capped cluster."], "members": [{"member": "SiH4", "note": "0.8 per nm²; H partly bonded to the surface's Hf at 2.50 Å, reaching below the outermost atoms; counted from a metastable form of the clean slab; in r²SCAN+rVV10 its class is unchecked against measurements; in RPA+rSE its class is unchecked against measurements", "RPA+rSE": -0.49, "RPA": -0.34, "r²SCAN+rVV10": -0.48, "rev-vdW-DF2": -0.39, "RPBE-D3": -0.44, "HSE06-D3": -0.57, "ωB97M-V": -0.53}, {"member": "SiCl4", "note": "0.8 per nm²; Cl bonded to the surface's Hf at 3.03 Å, reaching below the outermost atoms; counted from a metastable form of the clean slab; the search also met a lower product of a reaction, at -1.38 eV in r²SCAN+rVV10; in r²SCAN+rVV10 its class is unchecked against measurements; in RPA+rSE its class is unchecked against measurements", "RPA+rSE": -0.75, "RPA": -0.58, "r²SCAN+rVV10": -0.76, "rev-vdW-DF2": -0.6, "RPBE-D3": -0.64, "HSE06-D3": -0.94, "ωB97M-V": -0.83}], "agreement": {"margin": 0.05, "all methods": {"on_each_member's_sign": {"agree": 2, "disagree": 0}, "on_each_pair's_order": {"agree": 1, "disagree": 0}}, "RPA against RPA+rSE": {"on_each_member's_sign": {"agree": 2, "disagree": 0}, "on_each_pair's_order": {"agree": 1, "disagree": 0}, "mean_difference": 0.16, "mean_absolute_difference_as_percent_of_the_mean_size": 25.8, "mean_absolute_difference_in_changes_between_members_as_percent_of_their_mean_size": 7.7}, "r²SCAN+rVV10 against RPA+rSE": {"on_each_member's_sign": {"agree": 2, "disagree": 0}, "on_each_pair's_order": {"agree": 1, "disagree": 0}, "mean_difference": 0.0, "mean_absolute_difference_as_percent_of_the_mean_size": 1.6, "mean_absolute_difference_in_changes_between_members_as_percent_of_their_mean_size": 7.7}, "rev-vdW-DF2 against RPA+rSE": {"on_each_member's_sign": {"agree": 2, "disagree": 0}, "on_each_pair's_order": {"agree": 1, "disagree": 0}, "mean_difference": 0.125, "mean_absolute_difference_as_percent_of_the_mean_size": 20.2, "mean_absolute_difference_in_changes_between_members_as_percent_of_their_mean_size": 19.2}, "RPBE-D3 against RPA+rSE": {"on_each_member's_sign": {"agree": 2, "disagree": 0}, "on_each_pair's_order": {"agree": 1, "disagree": 0}, "mean_difference": 0.08, "mean_absolute_difference_as_percent_of_the_mean_size": 12.9, "mean_absolute_difference_in_changes_between_members_as_percent_of_their_mean_size": 23.1}, "HSE06-D3 against RPA+rSE": {"on_each_member's_sign": {"agree": 2, "disagree": 0}, "on_each_pair's_order": {"agree": 1, "disagree": 0}, "mean_difference": -0.135, "mean_absolute_difference_as_percent_of_the_mean_size": 21.8, "mean_absolute_difference_in_changes_between_members_as_percent_of_their_mean_size": 42.3}, "ωB97M-V against RPA+rSE": {"on_each_member's_sign": {"agree": 2, "disagree": 0}, "on_each_pair's_order": {"agree": 1, "disagree": 0}, "mean_difference": -0.06, "mean_absolute_difference_as_percent_of_the_mean_size": 9.7, "mean_absolute_difference_in_changes_between_members_as_percent_of_their_mean_size": 15.4}}}]}